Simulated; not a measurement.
{"formula": "Ba5Ru2O10", "space_group": "C222_1", "property": "phonon spectrum", "method": {"name": "harmonic phonons by finite displacements in r²SCAN", "program": "The DFT code for the forces and phonopy 4.13 for the interpolation, with our own scripts for the force constants and sums", "known_error": "In our tests of r²SCAN on magnetic insulators, mostly with a U, the highest optical frequency at Γ, without any longitudinal shift, was typically 1% from the measured one and at worst 35% (17 crystals), and the entropy, which lacks the spins' part, up to 22% too low (4)."}, "notes": ["The force constants are from frozen waves at 8 distinct wavevectors, on a superlattice that is at least 11 Å across.", "Its magnetic state has less symmetry than its space group, as has any distortion that comes with it, which can split modes, and where it makes two kinds of one named point, the softer is listed.", "The LO–TO splitting is from Born charges and ε∞ found by perturbation theory with PBEsol+U, on the crystal as relaxed in PBEsol+U, with a U of 3.5 eV on Ru, so the longitudinal modes and the highest frequency are less sure than the rest.", "The sums over the modes are given whether or not the crystal survives to each temperature, and leave out anharmonicity, thermal expansion and the spins' part.", "An instability between the calculated wavevectors could be missed, as could a weak one to a uniform strain.", "The Debye temperature is that of a Debye spectrum with the same mean frequency, and can lie far from the usual one, which rests on the sound waves.", "The dispersion's lines are in the reciprocal axes of the conventional cell, and run from Γ up to the wave that doubles the primitive cell. A point with * is interpolated, which is least sure for the lowest branches, and can make a real mode imaginary. At ζ = 0 the longitudinal modes have their shift for that direction. The moments make some equivalent directions unlike. Each line is only one of those, and its indices don't say which. Only the lowest and the highest modes are listed, and … stands for the rest.", "Wavevectors q are in the reciprocal axes of the conventional cell. After ≡ comes the shortest equivalent one.", "The remaining notes are on the crystal's structure and ground state.", "r²SCAN can choose the wrong magnetic order, or give one to a crystal that really has none."], "caution": "Some of these results are doubtful; see the notes after them.", "structure": {"cell": {"a": 5.976, "b": 10.368, "c": 17.887}, "sites": [["Ba", "4b", 0, 0.1651, 0.25], ["Ba", "8c", 0.0038, 0.4985, 0.1346], ["Ba", "8c", 0.0288, 0.1625, 0.4851], ["Ru", "8c", 0.0028, 0.168, 0.8262], ["O", "4a", 0.6194, 0, 0], ["O", "4b", 0, 0.6843, 0.25], ["O", "8c", 0.0171, 0.0131, 0.8817], ["O", "8c", 0.2216, 0.095, 0.748], ["O", "8c", 0.2242, 0.2465, 0.6156], ["O", "8c", 0.2386, 0.2429, 0.8817]], "relaxed_in": "r²SCAN", "starting_structure": "a guess, made by putting other elements into another crystal's structure, and relaxing or resizing it with learned potentials"}, "values": {"has_imaginary_modes": null, "highest_frequency_cm-1": 735, "optical_frequencies_at_gamma_cm-1": [40, 42, 48, 50, 65, 69, 69, 74, 76, 76, 82, 84, 86, 92, 92, 92, 94, 95, 96, 98, 100, 101, 104, 105, 106, 107, 109, 115, 116, 116, 120, 121, 122, 127, 129, 130, 133, 148, 152, 152, 154, 155, 161, 186, 187, 191, 197, 209, 209, 225, 225, 228, 230, 256, 256, 258, 259, 307, 308, 308, 311, 314, 315, 317, 318, 331, 364, 364, 365, 365, 367, 368, 371, 378, 421, 422, 426, 426, 432, 483, 483, 485, 486, 533, 566, 566, 569, 583, 585, 585, 587, 595, 597, 597, 601, 680, 729, 733, 734], "frequencies_at_zone_boundary_cm-1": {"q = (1, 0, 0) ≡ (0, 1, 0)": [12, 40, 51, 58, 59, 66, 67, 70, 72, 73, 77, 79, 79, 82, 85, 86, 89, 90, 91, 91, 94, 98, 101, 107, 111, 111, 112, 118, 119, 120, 125, 126, 127, 132, 135, 138, 139, 145, 146, 148, 157, 161, 180, 183, 184, 191, 195, 195, 198, 212, 212, 215, 235, 238, 248, 249, 257, 259, 272, 275, 292, 294, 303, 305, 310, 314, 323, 324, 340, 341, 341, 356, 362, 362, 379, 382, 392, 396, 425, 426, 435, 438, 474, 479, 492, 499, 517, 523, 543, 545, 585, 586, 595, 596, 643, 644, 666, 673, 676, 678, 712, 714], "q = (0, 0, 1/2)": [22, 22, 23, 23, 50, 50, 62, 62, 65, 65, 72, 72, 78, 78, 84, 84, 90, 90, 92, 92, 96, 96, 98, 98, 103, 103, 108, 108, 110, 110, 114, 114, 116, 116, 123, 123, 127, 127, 131, 131, 150, 150, 154, 154, 177, 177, 187, 187, 194, 194, 210, 210, 225, 225, 230, 230, 256, 256, 258, 258, 308, 308, 309, 309, 315, 315, 318, 318, 362, 362, 364, 364, 367, 367, 370, 370, 422, 422, 426, 426, 438, 438, 483, 483, 486, 486, 566, 566, 568, 568, 584, 584, 586, 586, 596, 596, 599, 599, 729, 729, 734, 734], "q = (1, 0, 1/2) ≡ (0, 1, 1/2)": [30, 30, 55, 55, 58, 58, 69, 69, 72, 72, 78, 78, 84, 84, 86, 86, 87, 87, 91, 91, 96, 96, 107, 107, 112, 112, 116, 116, 118, 118, 122, 122, 127, 127, 137, 137, 142, 142, 147, 147, 158, 158, 183, 183, 189, 189, 197, 197, 202, 202, 216, 216, 234, 234, 249, 249, 258, 258, 274, 274, 293, 293, 304, 304, 311, 311, 325, 325, 338, 338, 350, 350, 362, 362, 380, 380, 394, 394, 425, 425, 437, 437, 477, 477, 495, 495, 521, 521, 544, 544, 586, 586, 596, 596, 644, 644, 669, 669, 677, 677, 713, 713], "q = (1/2, 1/2, 0)": [50, 51, 53, 58, 66, 67, 67, 68, 71, 74, 78, 80, 82, 82, 84, 84, 85, 86, 92, 94, 95, 96, 103, 103, 106, 106, 113, 115, 116, 122, 123, 127, 128, 129, 133, 135, 140, 144, 145, 147, 152, 157, 164, 164, 183, 183, 200, 205, 207, 212, 214, 222, 225, 243, 248, 249, 259, 260, 269, 270, 295, 296, 301, 302, 306, 309, 323, 325, 337, 339, 342, 356, 361, 361, 380, 385, 392, 396, 421, 422, 439, 443, 476, 480, 486, 492, 521, 526, 543, 546, 586, 588, 597, 600, 637, 639, 661, 671, 676, 682, 712, 713], "q = (1/2, 1/2, 1/2)": [51, 51, 56, 56, 66, 66, 67, 67, 73, 73, 79, 79, 83, 83, 84, 84, 85, 85, 91, 91, 95, 95, 103, 103, 110, 110, 110, 110, 119, 119, 125, 125, 128, 128, 136, 136, 140, 140, 146, 146, 156, 156, 162, 162, 183, 183, 203, 203, 210, 210, 217, 217, 234, 234, 248, 248, 259, 259, 270, 270, 296, 296, 301, 301, 307, 307, 326, 326, 336, 336, 351, 351, 361, 361, 382, 382, 394, 394, 421, 421, 441, 441, 479, 479, 488, 488, 524, 524, 544, 544, 587, 587, 599, 599, 638, 638, 665, 665, 680, 680, 712, 712]}, "dispersion_cm-1": {"(ζ, 0, 0)": {"ζ = 0": [0, 0, 0, 40, 42, 48, 50, 66, 69, 69, 74, 76, 76, 82, 84, 86, 92, "…", 668, 680, 731, 733, 734], "ζ = 1/2*": [45, 51, 54, 58, 64, 65, 67, 68, 74, 75, 77, 80, 81, 84, 85, "…", 668, 673, 687, 711, 714], "ζ = 1": [12, 40, 51, 58, 59, 66, 67, 70, 72, 73, 77, 79, 79, 82, 85, "…", 673, 676, 678, 712, 714]}, "(0, ζ, 0)": {"ζ = 0": [0, 0, 0, 40, 42, 48, 50, 65, 69, 70, 74, 76, 76, 82, 84, 86, 92, "…", 675, 680, 729, 733, 734], "ζ = 1/2*": [31, 37, 48, 48, 58, 59, 62, 63, 69, 72, 72, 81, 85, 86, 87, "…", 674, 679, 705, 721, 725], "ζ = 1": [12, 40, 51, 58, 59, 66, 67, 70, 72, 73, 77, 79, 79, 82, 85, "…", 673, 676, 678, 712, 714]}, "(0, 0, ζ)": {"ζ = 0": [0, 0, 0, 40, 42, 49, 50, 65, 69, 69, 74, 76, 77, 82, 84, 86, 92, "…", 601, 721, 729, 733, 734], "ζ = 1/4*": [11, 12, 27, 33, 34, 55, 57, 63, 67, 71, 72, 73, 77, 83, 84, "…", 600, 725, 729, 733, 735], "ζ = 1/2": [22, 22, 23, 23, 50, 50, 62, 62, 65, 65, 72, 72, 78, 78, 84, 84, 90, 90, 92, 92, 96, 96, 98, 98, 103, 103, 108, 108, 110, 110, "…", 586, 586, 596, 596, 599, 599, 729, 729, 734, 734]}}, "density_of_states": {"bin_width_cm-1": 40, "percent_of_modes": [1, 11, 19, 11, 5, 7, 5, 6, 5, 6, 4, 1, 4, 2, 4, 2, 3, 3, 1]}, "mean_frequency_cm-1": 272, "mean_frequency_by_element_cm-1": {"Ba": 98, "Ru": 253, "O": 363}, "debye_temperature_of_the_mean_frequency_K": 522, "widest_gap_cm-1": 24, "branch_groups": [{"branches": 60, "range_cm-1": [0, 275], "kinetic_energy_percent": {"Ba": 50, "O": 36, "Ru": 14}}, {"branches": 22, "range_cm-1": [292, 447], "kinetic_energy_percent": {"O": 92}}, {"branches": 8, "range_cm-1": [471, 569], "kinetic_energy_percent": {"O": 88, "Ru": 12}}, {"branches": 12, "range_cm-1": [583, 735], "kinetic_energy_percent": {"O": 91}}], "zero_point_energy_meV_per_atom": 50.6, "vibrational_free_energy_meV_per_atom": {"50 K": 50, "100 K": 47, "200 K": 32, "298 K": 8, "600 K": -105, "1000 K": -311}, "vibrational_entropy_J_per_K_mol_atoms": {"50 K": 3.2, "100 K": 9.3, "200 K": 19.6, "298 K": 27.3, "600 K": 43.1, "1000 K": 55.4}, "isochoric_heat_capacity_J_per_K_mol_atoms": {"50 K": 6.0, "100 K": 11.7, "200 K": 17.9, "298 K": 20.9, "600 K": 23.7, "1000 K": 24.5}, "isochoric_specific_heat_at_298_K_J_per_g_K": 0.338, "mean_on_site_force_constant_N_per_m": {"Ba": 94, "Ru": 556, "O": 155}, "rms_displacement_along_one_axis_at_298_K_Å": null, "rms_displacement_along_one_axis_at_0_K_Å": null, "rms_displacement_by_axis_at_298_K_Å": null}, "ground_state": {"method": "r²SCAN", "program": "dft", "energy_above_hull_meV_per_atom": 0, "magnetic_order": "antiferromagnetic"}, "notes_on_the_results": {"notes": ["The mode of 12 cm⁻¹ at the zone-boundary point q = (1, 0, 0) ≡ (0, 1, 0) is within the calculation's noise of zero, and so might be imaginary.", "The optical frequencies at Γ are without the shift of the longitudinal modes, which takes none above the highest.", "The zone's boundary is listed only where a wave doubles the cell. The softest mode there has 55% of its kinetic energy on Ba, 34% on O and 12% on Ru. O moves furthest.", "A mode at Γ or on the zone's boundary is too soft, beside the calculation's noise, to be sure of its frequency or that it's real, so the displacements are unsettled and may be far off, and the sums at 50 to 200 K are less sure than the rest.", "The forces are those of its calculated antiferromagnetic order at 0 K.", "The remaining notes are on the crystal's structure and ground state.", "The crystal's relaxation began in space group Cmc2_1 with 34 atoms in the primitive cell, and didn't keep that symmetry.", "Without a U, the gap in r²SCAN of a compound with moments on an open d shell can be several times too narrow.", "The ground state leaves out spin–orbit coupling, which is strong on Ru, and can change or remove the moments, and with them the order and any gap."]}, "run_times": {"this_property": ["r²SCAN single point, 465 runs (spin-polarised): from 49 s (68 atoms, 32 k-points) to 6.5 min (136 atoms, 16 k-points) on 16 vCPUs, summing to 19 h.", "PBEsol+U single point, 2 runs (68 atoms, spin-polarised): 34 s (12 k-points) and 1.9 min (48 k-points) on 16 vCPUs (AMD EPYC).", "PBEsol+U relaxation (68 atoms, 12 k-points, spin-polarised, 6 steps): 75 s on 16 vCPUs (AMD EPYC).", "PBEsol+U single point with band energies, 2 runs (68 atoms, 48 k-points, spin-polarised): 3.7 min (bands at 37 k-points) and 4.0 min (bands at 33 k-points) on 16 vCPUs (AMD EPYC).", "PBEsol+U DFPT permittivity and Born charges with their ground state (68 atoms, 24 k-points, further k-points of its own for the field's response, spin-polarised): 9.9 min on 16 vCPUs (AMD EPYC).", "phonopy, phonon spectrum and thermal properties from given force constants (34 atoms): 10 s on 4 vCPUs (AMD EPYC).", "phonopy, phonon density of states from given force constants (34 atoms): 5 s on 4 vCPUs (AMD EPYC).", "phonopy, phonon dispersion from given force constants (34 atoms): 2 s on 4 vCPUs (AMD EPYC).", "Together these used 312 vCPU-hours."]}}